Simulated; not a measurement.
{"series": "Wet etching by H₃O⁺ (hydrolysis), with 1 further water molecule: SiF₃ bound to another Si through O", "what_changes": "the group that leaves", "about": "These values are gathered from the members' own records, and the series may have further members that aren't given here. A pair of members is compared in the methods that have both. The methods disagree on it if two put it in opposite orders, each by more than any stated margin, and it's otherwise too close to tell if one is within that margin. Signs are counted likewise. A percentage is null where the mean size is within the margin. Agreement between methods doesn't show that they're right.", "quantities": [{"quantity": "the free-energy barrier at 25 °C, in kJ/mol, as the largest rise from the separate reactants, their complex or an intermediate", "methods_and_checks": ["Each cluster is a free molecule, whose name gives the bond that breaks after a dash, or as atoms 1 and 2 of its SMILES, and one step's rate isn't a film's etch rate. The functionals' values are def2-TZVPD single points by PySCF 2.15.1, in SMD water unless another continuum is named, on B3LYP-D4's structures, which a learned potential proposed, and with B3LYP-D4's vibrations. Any CCSD(T) is Psi4 1.11's DLPNO, with MP2's correction to the basis limit and ωB97M-V's solvation. The separate reactants are the cluster alone, and the etchant with its waters, each at 1 mol/L but for water, which is pure. Every method's barrier is along the path whose top is the lowest found by ωB97M-V, though it may start from a minimum beside that path, and every method's highest free energy is on that same path, which needn't be the lowest by the other methods. These calculations missed their check against measurements. ωB97M-V's barriers are 13 kJ/mol (17%) off on average for molecules in water, and order 49 of 53 clearly different pairs rightly, but its differences are about as far off as the measured ones are large. Against films' etch rates it's 27 kJ/mol (30%) off for Si, Ge and their compounds, and 44 (54%) too low for metals' oxides. It orders only 24 of 35 clear pairs of films rightly, and wrongly makes nitride faster than silica in dilute HF, and Ge slower than Si in H₂O₂.", "The continuum alone hydrates a small ion too weakly, so with few waters the separate reactants lie too high, by tens of kJ/mol where there are none, and the levels above them are too low. The barrier can still be much higher, with so little water to carry a proton or hydrate the group that leaves.", "Water's own path also runs in such a bath, so a barrier above water's doesn't mean that this etchant slows the step."], "members": [{"member": "SiF₃–OSiH₃", "note": "Associative. Its record lists a doubt.", "ωB97M-V": 105.8, "PBE0-D3(BJ)": 109.6, "r²SCAN-D4": 108.2, "LC-ωPBE-D3(BJ)": 107.4, "CCSD(T)": 109.3, "ωB97M-V in C-PCM": 107.7}, {"member": "SiF₃–OSi(OH)₃", "note": "Associative. Its record lists a doubt.", "ωB97M-V": 103.4, "PBE0-D3(BJ)": 106.5, "r²SCAN-D4": 101.5, "LC-ωPBE-D3(BJ)": 103.6, "CCSD(T)": 111.2}]}, {"quantity": "the path's highest free energy above the separate reactants at 25 °C, in kJ/mol", "methods_and_checks": ["Each cluster is a free molecule, whose name gives the bond that breaks after a dash, or as atoms 1 and 2 of its SMILES, and one step's rate isn't a film's etch rate. The functionals' values are def2-TZVPD single points by PySCF 2.15.1, in SMD water unless another continuum is named, on B3LYP-D4's structures, which a learned potential proposed, and with B3LYP-D4's vibrations. Any CCSD(T) is Psi4 1.11's DLPNO, with MP2's correction to the basis limit and ωB97M-V's solvation. The separate reactants are the cluster alone, and the etchant with its waters, each at 1 mol/L but for water, which is pure. Every method's barrier is along the path whose top is the lowest found by ωB97M-V, though it may start from a minimum beside that path, and every method's highest free energy is on that same path, which needn't be the lowest by the other methods. These calculations missed their check against measurements. ωB97M-V's barriers are 13 kJ/mol (17%) off on average for molecules in water, and order 49 of 53 clearly different pairs rightly, but its differences are about as far off as the measured ones are large. Against films' etch rates it's 27 kJ/mol (30%) off for Si, Ge and their compounds, and 44 (54%) too low for metals' oxides. It orders only 24 of 35 clear pairs of films rightly, and wrongly makes nitride faster than silica in dilute HF, and Ge slower than Si in H₂O₂.", "The continuum alone hydrates a small ion too weakly, so with few waters the separate reactants lie too high, by tens of kJ/mol where there are none, and the levels above them are too low. The barrier can still be much higher, with so little water to carry a proton or hydrate the group that leaves.", "Water's own path also runs in such a bath, so a barrier above water's doesn't mean that this etchant slows the step."], "members": [{"member": "SiF₃–OSiH₃", "ωB97M-V": 105.8, "PBE0-D3(BJ)": 109.6, "r²SCAN-D4": 108.2, "LC-ωPBE-D3(BJ)": 107.4, "CCSD(T)": 109.3, "ωB97M-V in C-PCM": 107.7}, {"member": "SiF₃–OSi(OH)₃", "ωB97M-V": 103.4, "PBE0-D3(BJ)": 106.5, "r²SCAN-D4": 101.5, "LC-ωPBE-D3(BJ)": 103.6, "CCSD(T)": 111.2}]}]}